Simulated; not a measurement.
{"material": "P2₁2₁2₁ BeO₂H₂(011) on P4₂/mnm GeO₂(100)", "family": "junctions of semiconductors and insulators", "design": {"substrate": "GeO2", "film": "BeO2H2", "fit": 1}, "method": "One abrupt interface between two stoichiometric slabs in vacuum, at 0 K, with the film strained to the substrate. Indices are on the axes of each space group's standard setting. Each crystal was relaxed beforehand in r²SCAN+rVV10 in VASP. The learned potential PET-MAD ranked its faces and endings, and with D3 chose the arrangement, and but for magnetic metals and some other magnets set the film's thinning and inner displacements and each slab's far face, which DFT holds as they are. r²SCAN+rVV10 in our DFT code (PAW, 480 eV, dipole correction) relaxed up to 6 Å on each side of the interface, and the same atoms of each slab alone, for up to three pairs of endings. The values are those of the pair with the highest work of separation less the cost of its two cuts, which is the potential's less what the bare slabs gain in DFT. Band edges are those of the unstrained bulk crystals in HSE06, plus any spin–orbit shift from r²SCAN in VASP, lined up by the atoms' potentials in each slab's middle, and followed to the interface along any field there.", "check_against_measurements": {"summary": "The valence offsets were compared with published measurements on 103 pairs, whatever face was measured, and the conduction offsets on 40, many of them derived from measured gaps. They were 0.91 and 0.93 eV off (root mean square). Half of the valence offsets were within 0.38 eV, but 19 missed by over 1 eV, and the worst by 3.9 eV. Sorted afterwards, those with a face that is said to be made neutral by a partly filled plane, or with a warning of a field, did no better than predicting no change, and those with a gap of over 6 eV were about 1.2 eV off. The work and the dipole are unchecked. About a fifth of the library was added after this comparison: most of its magnets, ordered alloys and semimetals, every crystal of over 24 atoms, and those with Pr, Nd or a noble gas.", "properties": {"valence offset": {"bar": "missed, with a mean error in a change of 0.92 eV, against a bar of 0.35 and 1.76 for predicting no change", "least_change_taken_as_resolved": "0.95 eV"}, "conduction offset": {"bar": "missed, with a mean error in a change of 0.70 eV, against a bar of 0.35 and 1.42 for predicting no change", "least_change_taken_as_resolved": "0.95 eV"}}}, "warnings": ["Nothing tests how far the two crystals would react in time, or whether this interface could be grown. Other faces, endings or oxygen contents can give very different values."], "substrate": {"formula": "GeO2", "space_group": "P4_2/mnm", "lattice_lengths_A": [4.4, 4.4, 2.875], "face": "(100)", "cells_in_the_ending": 1, "outer_planes_before_relaxing": "O, Ge at 0.9 Å, O at 1.7 Å, O at 2.2 Å", "on_the_relaxed_bare_face": "each element's outermost atom lies at a depth of 0.0 Å for O and 1.0 Å for Ge", "hse06_gap_eV": 3.75, "r2scan_rvv10_gap_without_spin_orbit_coupling_eV": 2.51, "spin_orbit_coupling_included": true, "bare_ionisation_energy_eV": 9.57, "bare_electron_affinity_eV": 5.82}, "film": {"formula": "BeO2H2", "space_group": "P2_12_12_1", "lattice_lengths_A": [4.432, 4.564, 6.957], "face": "(011)", "cells_in_the_ending": 1, "outer_planes_before_relaxing": "OH₂, H at 0.5 Å, BeO at 0.9 Å, BeO₂H at 1.3 Å", "on_the_relaxed_bare_face": "each element's outermost atom lies at a depth of 0.0 Å for H, 0.6 Å for O and 1.8 Å for Be", "note": "The lattice lengths are the unstrained crystal's, and the bare levels the strained film's.", "hse06_gap_eV": 7.6, "r2scan_rvv10_gap_without_spin_orbit_coupling_eV": 6.24, "spin_orbit_coupling_included": false, "bare_ionisation_energy_eV": 7.92, "bare_electron_affinity_eV": 0.31}, "fit": "1 cell of BeO₂H₂(011) on 3 of GeO₂(100), with [100] along [010], in 37.9 Å² and 152 atoms; the film is strained by +3.7% and −0.7% in the plane and −0.3% along its normal", "values": {"valence_offset_eV": 0.34, "conduction_offset_eV": 4.2, "work_of_separation_J_per_m2": 0.95, "shortest_distance_across_A": 1.48, "interface_dipole_eV": -1.31, "alignment": "staggered (type II), with the lower conduction edge in GeO₂ and the higher valence edge in BeO₂H₂"}, "standard_errors": {}, "definitions": {"valence_offset_eV": "The film's valence edge less the substrate's.", "conduction_offset_eV": "The film's conduction edge less the substrate's.", "work_of_separation_J_per_m2": "The energy to part the interface into two relaxed slabs, with the film still strained.", "shortest_distance_across_A": "The shortest distance between an atom of the substrate and one of the film.", "interface_dipole_eV": "How far joining raises the film's levels against the substrate's, from where a common vacuum level puts them."}, "search": ["the learned potential PET-MAD, with D3's dispersion, relaxed 32 placings, and has a work of separation of 0.95 J/m² for this one", "GeO₂ ends, before relaxing and in one cell of its face, in O, Ge at 0.9 Å, O at 1.7 Å, O at 2.2 Å", "BeO₂H₂ ends, before relaxing and in one cell of its face, in OH₂, H at 0.5 Å, BeO at 0.9 Å, BeO₂H at 1.3 Å", "BeO₂H₂ is chiral, and the search may have laid it in either hand"], "other_endings": [], "bonding": "shortest distance across 1.48 Å (H–O, the film's atom first); contacts within 1.17 times their covalent radii and 0.7 Å of both atoms' shortest: Be–O 2.6 per nm² at 1.79 Å, O–Ge 2.6 per nm² at 1.87 Å", "structure": {"cell_A": [[0.0, 4.4, 0.0], [-8.626, 0.0, 0.0], [0.0, 0.0, 48.0]], "symbols": "O Ge O O Ge O O Ge O O Ge O O Ge O O Ge O O Ge O O Ge O O Ge O O Ge O O Ge O O Ge O O Ge O O Ge O O Ge O O Ge O O Ge O O Ge O O Ge O O Ge O O Ge O O Ge O O Ge O O Ge O O H H H O Be O O Be H H Be O O Be O H H H O O H H H O Be O O Be H H Be O O Be O H H H O O H H H O Be O O Be H H Be O O Be O H H H O O H H H O Be O O Be H H Be O O Be O H H H O", "substrate_atoms": 72, "positions_from_the_learned_potential_A": [[-5.75, 1.6, 7.45], [-4.31, 2.12, 8.42], [-5.75, 3.2, 9.19], [-4.31, 0.92, 9.81], [-5.75, 0.0, 10.62], [-4.31, 3.54, 11.47], [-5.75, 1.34, 11.97], [-4.31, 2.2, 12.83], [-5.75, 3.06, 13.68], [-4.31, 0.86, 14.17], [-5.75, 0.0, 15.03], [-4.31, 3.54, 15.88], [-5.75, 1.34, 16.37], [-4.31, 2.2, 17.23], [-5.75, 3.06, 18.08], [-4.31, 0.86, 18.57], [-5.75, 0.0, 19.42], [-4.32, 3.54, 20.27], [-5.76, 1.33, 20.8], [-4.32, 2.18, 21.57], [-5.71, 3.1, 22.45], [-4.32, 0.97, 23.08], [-5.76, 4.32, 23.78], [-4.3, 3.82, 24.86], [-2.88, 1.6, 7.45], [-1.44, 2.12, 8.42], [-2.88, 3.2, 9.19], [-1.44, 0.92, 9.81], [-2.88, 0.0, 10.62], [-1.44, 3.54, 11.47], [-2.88, 1.34, 11.97], [-1.44, 2.2, 12.83], [-2.88, 3.06, 13.68], [-1.44, 0.86, 14.17], [-2.88, 0.0, 15.03], [-1.44, 3.54, 15.88], [-2.88, 1.34, 16.37], [-1.44, 2.2, 17.23], [-2.88, 3.06, 18.08], [-1.44, 0.86, 18.57], [-2.88, 0.0, 19.42], [-1.44, 3.54, 20.29], [-2.86, 1.32, 20.8], [-1.41, 2.23, 21.65], [-2.92, 3.1, 22.41], [-1.47, 1.01, 23.08], [-2.88, 4.32, 23.73], [-1.5, 3.57, 24.58], [-0.0, 1.6, 7.45], [-7.19, 2.12, 8.42], [-8.63, 3.2, 9.19], [-7.19, 0.92, 9.81], [-8.63, 0.0, 10.62], [-7.19, 3.54, 11.47], [-0.0, 1.34, 11.97], [-7.19, 2.2, 12.83], [0.0, 3.06, 13.68], [-7.19, 0.86, 14.17], [0.0, 0.0, 15.03], [-7.19, 3.54, 15.88], [0.0, 1.34, 16.37], [-7.19, 2.2, 17.23], [0.0, 3.06, 18.08], [-7.19, 0.86, 18.57], [0.0, 0.0, 19.42], [-7.18, 3.55, 20.29], [-8.63, 1.34, 20.82], [-7.21, 2.23, 21.65], [-8.61, 3.14, 22.5], [-7.15, 0.99, 23.07], [-8.59, 0.08, 23.98], [-7.1, 3.69, 24.77], [-3.38, 3.85, 40.31], [-1.41, 1.87, 40.41], [-2.95, 0.27, 40.55], [-4.76, 4.15, 39.82], [-1.64, 1.92, 39.48], [-6.8, 0.67, 38.93], [-8.26, 0.18, 39.09], [-5.6, 4.21, 39.22], [-2.76, 3.07, 39.08], [-8.37, 3.65, 39.34], [-4.14, 1.42, 38.65], [-1.0, 0.85, 38.44], [-6.67, 1.99, 38.15], [-4.01, 2.31, 38.29], [-5.45, 3.08, 38.07], [-1.98, 4.04, 38.01], [-7.47, 2.15, 37.63], [-1.0, 2.58, 37.19], [-2.34, 4.22, 37.12], [-0.61, 1.7, 37.09], [-5.59, 3.77, 36.6], [-3.91, 1.92, 36.56], [-5.22, 0.27, 36.5], [-7.42, 4.34, 36.05], [-4.29, 1.71, 35.68], [-0.71, 1.06, 35.59], [-2.11, 0.2, 35.35], [-8.04, 0.09, 35.32], [-5.27, 2.94, 35.21], [-1.87, 3.71, 35.03], [-6.95, 1.5, 34.8], [-3.49, 0.75, 34.64], [-0.71, 2.3, 34.53], [-6.64, 2.39, 34.52], [-8.03, 3.26, 34.25], [-4.46, 3.92, 34.18], [-1.3, 2.06, 33.79], [-3.48, 2.53, 33.45], [-4.81, 4.1, 33.28], [-3.16, 1.62, 33.29], [-8.17, 3.83, 32.75], [-6.51, 1.94, 32.75], [-7.75, 0.3, 32.6], [-1.39, 4.34, 32.25], [-6.89, 1.71, 31.88], [-3.3, 1.06, 31.79], [-4.71, 0.2, 31.54], [-2.01, 0.09, 31.51], [-7.86, 2.94, 31.41], [-4.46, 3.71, 31.22], [-0.92, 1.5, 31.0], [-6.08, 0.75, 30.84], [-3.3, 2.3, 30.73], [-0.61, 2.39, 30.72], [-2.0, 3.26, 30.45], [-7.05, 3.92, 30.38], [-3.88, 2.08, 29.98], [-6.05, 2.5, 29.54], [-7.38, 4.12, 29.48], [-5.71, 1.6, 29.42], [-2.23, 3.79, 29.0], [-0.4, 1.84, 28.97], [-1.77, 0.24, 28.79], [-3.9, 4.28, 28.28], [-0.87, 1.54, 28.18], [-5.78, 1.08, 27.83], [-7.19, 0.28, 27.65], [-4.5, 0.09, 27.54], [-1.79, 2.82, 27.75], [-6.97, 3.84, 27.22], [-3.4, 1.45, 27.0], [-0.05, 0.65, 27.07], [-5.71, 2.28, 26.71], [-3.1, 2.37, 26.89], [-4.4, 3.23, 26.5], [-0.86, 3.74, 26.9], [-6.41, 2.33, 26.05], [-0.64, 2.0, 25.28], [-1.25, 3.71, 26.0], [-0.02, 1.27, 25.45]], "relaxed_positions_A": [[-5.75, 1.6, 7.45], [-4.31, 2.12, 8.42], [-5.75, 3.2, 9.19], [-4.31, 0.92, 9.81], [-5.75, 0.0, 10.62], [-4.31, 3.54, 11.47], [-5.75, 1.34, 11.97], [-4.31, 2.2, 12.83], [-5.75, 3.06, 13.68], [-4.31, 0.86, 14.17], [-5.75, 0.0, 15.03], [-4.31, 3.54, 15.88], [-5.75, 1.34, 16.37], [-4.31, 2.2, 17.23], [-5.75, 3.06, 18.08], [-4.31, 0.86, 18.57], [-5.75, 0.0, 19.42], [-4.32, 3.53, 20.25], [-5.76, 1.33, 20.79], [-4.32, 2.17, 21.57], [-5.71, 3.1, 22.42], [-4.32, 0.96, 23.06], [-5.76, 4.3, 23.77], [-4.3, 3.79, 24.83], [-2.88, 1.6, 7.45], [-1.44, 2.12, 8.42], [-2.88, 3.2, 9.19], [-1.44, 0.92, 9.81], [-2.88, 0.0, 10.62], [-1.44, 3.54, 11.47], [-2.88, 1.34, 11.97], [-1.44, 2.2, 12.83], [-2.88, 3.06, 13.68], [-1.44, 0.86, 14.17], [-2.88, 0.0, 15.03], [-1.44, 3.54, 15.88], [-2.88, 1.34, 16.37], [-1.44, 2.2, 17.23], [-2.88, 3.06, 18.08], [-1.44, 0.86, 18.57], [-2.88, 0.0, 19.42], [-1.44, 3.54, 20.27], [-2.86, 1.32, 20.79], [-1.41, 2.23, 21.66], [-2.92, 3.11, 22.39], [-1.47, 1.01, 23.07], [-2.88, 4.31, 23.73], [-1.49, 3.56, 24.55], [-0.0, 1.6, 7.45], [-7.19, 2.12, 8.42], [-8.63, 3.2, 9.19], [-7.19, 0.92, 9.81], [-8.63, 0.0, 10.62], [-7.19, 3.54, 11.47], [-0.0, 1.34, 11.97], [-7.19, 2.2, 12.83], [0.0, 3.06, 13.68], [-7.19, 0.86, 14.17], [0.0, 0.0, 15.03], [-7.19, 3.54, 15.88], [0.0, 1.34, 16.37], [-7.19, 2.2, 17.23], [0.0, 3.06, 18.08], [-7.19, 0.86, 18.57], [0.0, 0.0, 19.42], [-7.18, 3.54, 20.27], [-8.63, 1.34, 20.8], [-7.21, 2.23, 21.65], [-8.61, 3.15, 22.47], [-7.15, 0.99, 23.06], [-8.59, 0.08, 23.99], [-7.1, 3.65, 24.73], [-3.37, 3.77, 40.31], [-1.39, 1.79, 40.42], [-2.94, 0.19, 40.55], [-4.75, 4.06, 39.83], [-1.62, 1.84, 39.49], [-6.79, 0.59, 38.94], [-8.25, 0.09, 39.09], [-5.58, 4.13, 39.23], [-2.75, 2.99, 39.09], [-8.36, 3.57, 39.34], [-4.13, 1.34, 38.65], [-0.98, 0.76, 38.44], [-6.65, 1.91, 38.16], [-3.99, 2.23, 38.3], [-5.43, 3.0, 38.08], [-1.97, 3.96, 38.02], [-7.46, 2.07, 37.63], [-0.99, 2.5, 37.2], [-2.33, 4.14, 37.13], [-0.59, 1.62, 37.1], [-5.58, 3.69, 36.61], [-3.89, 1.83, 36.57], [-5.2, 0.19, 36.5], [-7.4, 4.26, 36.06], [-4.27, 1.63, 35.69], [-0.69, 0.98, 35.6], [-2.1, 0.12, 35.35], [-8.03, 0.0, 35.33], [-5.25, 2.86, 35.22], [-1.85, 3.63, 35.04], [-6.94, 1.42, 34.81], [-3.47, 0.67, 34.65], [-0.69, 2.21, 34.54], [-6.63, 2.31, 34.53], [-8.02, 3.18, 34.26], [-4.44, 3.84, 34.19], [-1.28, 1.98, 33.8], [-3.47, 2.44, 33.46], [-4.79, 4.01, 33.29], [-3.14, 1.54, 33.3], [-8.16, 3.75, 32.76], [-6.49, 1.86, 32.76], [-7.73, 0.22, 32.6], [-1.37, 4.26, 32.25], [-6.87, 1.63, 31.89], [-3.29, 0.98, 31.79], [-4.69, 0.12, 31.55], [-2.0, 0.0, 31.52], [-7.85, 2.86, 31.41], [-4.45, 3.63, 31.23], [-0.91, 1.42, 31.01], [-6.07, 0.67, 30.84], [-3.29, 2.21, 30.73], [-0.6, 2.31, 30.72], [-1.99, 3.18, 30.46], [-7.04, 3.84, 30.38], [-3.88, 2.01, 30.0], [-6.05, 2.43, 29.57], [-7.4, 4.04, 29.5], [-5.69, 1.54, 29.42], [-2.21, 3.71, 28.99], [-0.41, 1.76, 29.02], [-1.77, 0.16, 28.79], [-3.87, 4.23, 28.28], [-0.84, 1.49, 28.18], [-5.76, 1.03, 27.85], [-7.16, 0.23, 27.64], [-4.47, 0.04, 27.54], [-1.77, 2.76, 27.74], [-6.93, 3.77, 27.26], [-3.38, 1.39, 26.99], [-0.02, 0.59, 27.11], [-5.68, 2.23, 26.7], [-3.06, 2.3, 26.83], [-4.37, 3.18, 26.52], [-0.82, 3.67, 26.89], [-6.39, 2.26, 26.05], [-0.6, 1.99, 25.32], [-1.26, 3.69, 26.01], [-0.0, 1.24, 25.46]], "largest_force_eV_per_A": 0.103}, "run_times": ["structure search with the learned potential PET-MAD and D3 (152 atoms): 799 s on 16 vCPUs (AMD EPYC).", "r²SCAN+rVV10 potentials and edges of a bulk crystal in our DFT code, 2 runs (6 to 20 atoms): 4 to 7 s each on 16 vCPUs (AMD EPYC).", "HSE06 band edges of a bulk crystal in our DFT code, 2 runs (6 to 20 atoms): 5 to 13 s each on 16 vCPUs (AMD EPYC, Intel Xeon).", "r²SCAN+rVV10 relaxation of a slab in our DFT code, 3 runs (72 to 152 atoms): 64 to 407 s each on 16 vCPUs (Intel Xeon).", "r²SCAN+rVV10 single point of a slab in our DFT code, 3 runs (72 to 152 atoms): 38 to 136 s each on 16 vCPUs (Intel Xeon)."]}